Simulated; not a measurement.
{"formula": "LaZn2Ge", "space_group": "P4/mmm", "property": "plasma frequency and Fermi velocity", "method": {"name": "r²SCAN", "program": "The DFT code and BoltzTraP2 26.3.1", "known_error": "In our tests on 28 metals, its plasma frequencies missed the measured ones by 13% in the median and were mostly too high, most of all in the magnets Fe and FeSn, at 1.7 and 2.6 times the measured."}, "notes": ["BoltzTraP2 interpolated the bands from 540 irreducible k-points. The sums over the Fermi surface are at 300 K, without spin–orbit coupling. The plasma frequency is Drude's, unscreened. All electrons are taken to have one mean free path λ, which isn't calculated. Correlations that make electrons heavier are left out."], "structure": {"cell": {"a": 4.333, "c": 4.622}, "sites": [["La", "1a", 0, 0, 0], ["Zn", "2e", 0, 0.5, 0.5], ["Ge", "1c", 0.5, 0.5, 0]], "relaxed_in": "r²SCAN", "starting_structure": "a guess, made by putting other elements into a known structure and scaling its cell"}, "values": {"plasma_frequency_eV": 5.41, "rms_fermi_velocity_1e5_m_per_s": 7.85, "resistivity_times_mean_free_path_1e-16_ohm_m2": 13.8, "lowest_plasma_frequency_eV": 5.3, "highest_plasma_frequency_eV": 5.62, "resistivity_times_mean_free_path_along_best_axis_1e-16_ohm_m2": 13.3, "resistivity_times_mean_free_path_along_worst_axis_1e-16_ohm_m2": 14.1}, "ground_state": {"method": "r²SCAN", "program": "dft", "energy_above_hull_meV_per_atom": 334, "magnetic_order": "none"}, "notes_on_the_results": {"notes": ["The plasma frequency is 5.30 eV in the ab plane and 5.62 along c, with a root mean square of 5.41. On their own k-mesh, these sums have 0.39 states per eV and atom at the Fermi level.", "The resistivity times λ is 14.1 × 10⁻¹⁶ Ω m² in the ab plane and 13.3 along c, with a harmonic mean of 13.8."]}, "run_times": {"this_property": ["r²SCAN single point with band energies, 5 runs (4 atoms, 490 k-points): from 7 s (bands at 90 k-points) to 15 s (bands at 540 k-points) on 4 vCPUs (AMD EPYC), summing to 57 s.", "BoltzTraP2, band interpolation and Boltzmann transport, 3 runs (4 atoms, 4 bands): from 8 s (540 irreducible k-points) to 10 s (224 irreducible k-points) on 4 vCPUs (AMD EPYC), summing to 27 s.", "Together these used 5.6 vCPU-minutes."]}}